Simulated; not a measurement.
{"formula": "KCmGeS4", "space_group": "P2_1", "property": "Bader charges", "method": {"name": "r²SCAN+rVV10, with Bader's analysis of the density", "program": "our DFT code", "known_error": "In our tests on over 100 crystals, our DFT code's and VASP's mean charges of an element differed by 0.01 e in the median, and by about 0.3 e at most, in perchlorates, where our DFT code's match a calculation with all the electrons."}, "notes": ["A Bader charge is not an oxidation state: in a salt it's usually smaller, and in an alloy it also counts how the atoms share the space.", "Our own script averages the atoms' charges, and gives any maximum of the density on a bond between two like atoms of a non-metal or metalloid to those atoms.", "The values leave out spin–orbit coupling.", "The remaining notes are on the crystal's structure and ground state.", "Nearly all the compounds of Cm from which the hull is built are copies of like elements' compounds, so a missing competing phase is likelier than usual.", "The gap in r²SCAN+rVV10 is typically 20 to 30% too narrow, by our tests.", "r²SCAN+rVV10 can choose the wrong magnetic order, or give one to a crystal that really has none."], "structure": {"cell": {"a": 6.538, "b": 6.676, "c": 8.539, "beta": 107.76}, "sites": [["K", "2a", 0.2354, 0, 0.4361], ["Cm", "2a", 0.27, 0.0144, 0.9469], ["Ge", "2a", 0.28, 0.4812, 0.1816], ["S", "2a", 0.0754, 0.4244, 0.9261], ["S", "2a", 0.0803, 0.4788, 0.3445], ["S", "2a", 0.4736, 0.742, 0.7726], ["S", "2a", 0.4838, 0.7518, 0.2115]], "relaxed_in": "r²SCAN+rVV10", "starting_structure": "a guess, made by putting other elements into another crystal's structure, with its cell estimated from like compounds, by learned potentials and a fit to DFT's volumes"}, "values": {"mean_charges_e": {"K": 0.85, "Cm": 1.89, "Ge": 1.4, "S": -1.03}, "mean_basin_volumes_Å3": {"K": 21.6, "Cm": 19.5, "Ge": 12.1, "S": 31.1}}, "ground_state": {"method": "r²SCAN+rVV10", "program": "our DFT code", "energy_above_hull_meV_per_atom": 0, "magnetic_order": "antiferromagnetic"}, "run_times": {"this_property": ["Our DFT code, r²SCAN+rVV10 single point with Bader charges (14 atoms, 120 k-points, spin-polarised): 2.5 min on 16 vCPUs (Intel Xeon)."]}}